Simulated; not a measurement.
{"reaction": "Pt(CH3)2(cod) + SiH2Cl2 → PtH(SiHCl2)(CH3)2(cod)", "what": "Oxidative addition in the gas: the metal inserts into the Si–H bond of SiH2Cl2.", "abbreviations": {"cod": "1,5-cyclooctadiene, C8H12"}, "about": "One reaction of two uncharged molecules in the gas. The first is a precursor for atomic layer or chemical vapour deposition, a fragment of one or the product of its earlier exchanges, and the other a co-reactant, etchant, by-product or radical that it may meet. Such reactions run where doses overlap, and are only analogues of those on a surface. The reaction was listed by rule, so the same pair may react faster in another way, and its molecules may never have been made. Each is taken as a monomer, though some, such as BH3 and many of Al's, dimerise. Formulas show which atoms are joined, and no multiple bonds.", "method": {"program": "PySCF 2.15.1, in Gaussian basis sets with density fitting. Elements beyond Kr have scalar-relativistic core potentials, and lighter ones no relativity.", "search": "The learned potential OrbMol-v2 searched each molecule's shapes, conformers and spins. It sought the path from random guesses with the bonds half made, and by drawing the free molecules together, and followed each saddle down on both sides. Isomers of one complex are taken to interconvert freely.", "structures": "The lowest few forms of each molecule and the lowest path's saddles were relaxed in ωB97X-D3(BJ), in def2-TZVP with def2-SVP on C and H. So were that path's intermediates, and the reactants' complex and the deepest one where the potential binds them by over 34 kJ/mol, in one whole spin. That functional also gave the harmonic vibrations (by finite differences), the dipoles, the Mayer bond orders and the Hirshfeld charges, whose free atoms are spherical, spin-restricted Hartree–Fock ones.", "energies": "Single points on those structures in def2-TZVPD, with no counterpoise correction. ωB97M-V is the main method, and each molecule has the spin that is lowest in it. Open shells are unrestricted, and so is a singlet saddle, pair's complex or molecule with a partly filled d shell, where ωB97X-D3(BJ) finds that lower. Those states were tested for stability only in that functional, from which the others start. The d⁰ molecules of Cr, Ru and Os were tested too, unless a doubt says otherwise, but are taken as open shells only where all four functionals prefer that by 8 kJ/mol or more, since exact exchange favours it. Other singlet molecules are restricted and untested. r²SCAN has no exact exchange, and usually puts barriers too low. Spin–orbit coupling is left out, but for the levels of free O, OH and halogen atoms, which are from separate first-order PBE0 runs in our DFT code.", "thermal_terms": "Ideal gases at 1 bar, of rigid rotors with unscaled harmonic vibrations, each in one conformer. The entropy of modes under about 100 cm⁻¹ is damped by Grimme's formula. All the methods share these terms.", "rates": "Transition-state theory from the free reactants over each saddle, with Eckart's tunnelling. That is in series with their meeting, as hard spheres 5 Å across, and with the products' parting, by detailed balance with such a meeting (or for a single product, with its falling apart at kT/h). They're forward rates, in the limit of high pressure, with any complex in a steady state. An error of 10 kJ/mol changes one eightfold at 300 °C. The shared entropies' error can be tenfold too, and isn't in the spread."}, "known_errors": ["Against measurements on small molecules, ωB97M-V missed three of our five marks. Its reaction enthalpies are off by 7 kJ/mol on average (8%) in 27 cases with no transition metal, which passed, and by 20 (24%) in 14 with one, which missed. Its 16 rates of abstraction are off threefold on average, which passed. Its 12 other rates are off twentyfold, and their changes between like cases by 106%, which missed. The worst are its only two of transition metals: Ti(NMe2)4 with NH3 is ten million times too slow, for no known reason, and Fe(CO)4 with H2, which changes spin, 20,000 times too fast. Its 20 activation energies are off by 7 kJ/mol (42%), which missed. In that order CCSD(T), which lacks that Ti case, is off by 6%, 16%, elevenfold, eightfold and 21%. Four more cases have no calculated rate. Nearly all the rates are of silanes and germanes, and none is of Mo, W, Ru, Rh or Ir, nor of an exchange between centres, a silylation, an addition to an oxo or a transfer of O.", "In 47 random cases with a rate, most of them small, a separate search from other random starts gave one over ten times higher in 1 (2%), by 300,000 times, and over ten times lower in 2.", "DFT refines only the potential's lowest saddle for a stage, unless that fails. "], "molecules": {"Pt(CH3)2(cod)": {"spin": "singlet", "charges_e": ["Pt +0.36"], "dipole_D": 3.82, "symmetry_number": 2}, "SiH2Cl2": {"spin": "singlet", "reacting_bonds": ["Si–H 1.47 Å, order 0.94"], "charges_e": ["Si +0.35"], "dipole_D": 1.23, "symmetry_number": 2}, "PtH(SiHCl2)(CH3)2(cod)": {"spin": "singlet", "reacting_bonds": ["Pt–Si 2.27 Å, order 0.88", "Pt–H 1.61 Å, order 0.73"], "charges_e": ["Pt +0.38"], "dipole_D": 6.07, "symmetry_number": 1}}, "the_parted_bond_in_the_product": "Si–H 2.69 Å, order 0.06", "reaction_enthalpy_at_298_K_kJ_mol": {"ωB97M-V": -26.4, "PW6B95-D3(BJ)": -14.3, "PBE0-D3(BJ)": -22.1, "r²SCAN-D4": -18.3, "range": "12.1 kJ/mol, 60% of their mean size", "signs": "agree"}, "of_which_zero_point_kJ_mol": 10.3, "reaction_entropy_at_298_K_J_mol_K": -183.9, "ωB97M-V_reaction_free_energy_at_1_bar_kJ_mol": {"100 °C": 42.9, "200 °C": 62.2, "300 °C": 81.4, "400 °C": 100.5}, "paths": [{"whole_spin": "singlet", "tries": 176, "path": "The lowest found. A lower one may exist.", "stages": [{"imaginary_mode_cm-1": "94i", "enthalpy_over_the_free_reactants_at_298_K_kJ_mol": {"ωB97M-V": 44.3, "PW6B95-D3(BJ)": 46.6, "PBE0-D3(BJ)": 37.3, "r²SCAN-D4": 45.8, "range": "9.3 kJ/mol, 21% of their mean size", "signs": "agree"}, "of_which_zero_point_kJ_mol": 6.4, "entropy_at_298_K_J_mol_K": -191.4, "parting": ["Si–H 1.56 Å, order 0.74"], "forming": ["Pt–Si 2.61 Å, order 0.36", "Pt–H 1.82 Å, order 0.21"], "charge_on_the_first_reactants_atoms_e": 0.13, "structure_Å": "Pt 0.00 0.00 0.00; C 1.50 0.58 -1.32; H 2.39 -0.06 -1.19; H 1.79 1.62 -1.14; H 1.16 0.49 -2.36; C -0.94 1.74 -0.82; H -0.75 1.86 -1.90; H -2.03 1.76 -0.67; H -0.51 2.61 -0.30; C -1.46 -0.91 1.51; H -2.37 -1.20 0.96; C -1.30 0.44 1.77; H -2.09 1.11 1.40; C -0.40 1.05 2.82; H -0.92 1.04 3.80; H -0.27 2.11 2.55; C 0.97 0.39 2.93; H 0.94 -0.47 3.62; H 1.68 1.10 3.38; C 1.52 -0.07 1.58; H 2.37 0.51 1.20; C 1.35 -1.37 1.07; H 2.10 -1.71 0.34; C 0.56 -2.48 1.73; H 1.17 -2.96 2.53; H 0.39 -3.25 0.97; C -0.79 -2.03 2.30; H -0.69 -1.71 3.35; H -1.47 -2.89 2.32; Cl -2.43 -2.98 -1.66; Si -1.71 -1.04 -1.68; H -0.29 -1.39 -1.14; H -2.86 -0.27 -1.17; Cl -1.40 -0.49 -3.63"}]}], "rates": {"°C": [100, 200, 300, 400], "log10_rate_constant_cm3_per_molecule_and_s": {"ωB97M-V": [-22.7, -21.3, -20.4, -19.7], "PW6B95-D3(BJ)": [-23.0, -21.6, -20.6, -19.9], "PBE0-D3(BJ)": [-21.7, -20.5, -19.7, -19.2], "r²SCAN-D4": [-22.9, -21.5, -20.5, -19.8], "range": [1.3, 1.1, 0.9, 0.7]}, "ωB97M-V_log10_chance_per_collision": [-13.1, -11.8, -10.9, -10.2], "ωB97M-V_limited_at_300_°C_by": "a saddle", "ωB97M-V_tunnelling_factor_at_the_highest_saddle": [1.0, 1.0, 1.0, 1.0]}, "doubts": ["A single product has to lose its energy in collisions, so at a reactor's low pressure the rate can be far lower, or the product may fall apart in another way."], "run_times": ["search over shapes, conformers and spins, with the learned potential OrbMol-v2, 2 runs (29 to 34 atoms): 180 to 354 s each on 16 vCPUs (AMD EPYC).", "ωB97X-D3(BJ) relaxations and vibrations, and single points in four functionals, in PySCF (29 atoms): 2,460 s on 8 vCPUs (AMD EPYC).", "search over shapes, conformers and spins, with the learned potential OrbMol-v2 (5 atoms): 13 s on 4 vCPUs (Intel Xeon).", "ωB97X-D3(BJ) relaxations and vibrations, and single points in four functionals, in PySCF (5 atoms): 66 s on 4 vCPUs (AMD EPYC).", "ωB97X-D3(BJ) relaxations and vibrations, and single points in four functionals, in PySCF, 2 runs (34 atoms): 9,392 to 9,873 s each on 16 vCPUs (AMD EPYC).", "search for a reaction's path, with the learned potential OrbMol-v2, 2 runs (34 atoms): 2,611 to 3,334 s each on 16 vCPUs (AMD EPYC).", "ωB97X-D3(BJ) saddle search and vibrations, and single points in four functionals, in PySCF (34 atoms): 6,621 s on 16 vCPUs (AMD EPYC)."]}